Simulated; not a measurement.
{"material": "amorphous Si₄₂Mg₃₂Ta₂₆ oxide", "family": "silicate, aluminate and oxynitride glasses", "design": {"Al": 0, "Mg": 32, "Sr": 0, "La": 0, "Y": 0, "Sc": 0, "Ta": 26, "Ti": 0, "nitrogen": 0}, "nominal_atomic_percent": {"Si": 14.95, "Mg": 11.39, "Ta": 9.25, "O": 64.41}, "method": "One small cell of this glass, which a learned potential quenched from the melt. r²SCAN in the DFT code relaxed the atoms without spin, in a cell whose volume the potential had set, and HSE06 was run on the result. A gap lies between a cell's highest filled and lowest empty levels at Γ, so tail and defect states count. The formation energy is from the elements' crystals and O₂ and N₂ molecules, with no correction. The quench is many orders of magnitude faster than any real melt's, and the glass has no hydrogen or pores, so a deposited film may be denser or lighter. This composition may crystallise or unmix when it is really melted.", "check_against_measurements": "None of these values has been checked against measurements.", "atoms_in_the_cell": {"Mg": 10, "O": 51, "Si": 13, "Ta": 6}, "shows_crystalline_order": false, "formation_energy_ev_per_atom": -2.92, "r2scan_gap_ev": 4.183, "hse06_gap_ev": 5.371, "relaxation": {"converged": true, "steps": 7, "energy_change_ev": -0.186, "largest_force_left_ev_per_angstrom": 0.014}, "structure_from_the_learned_potential": {"cubic_cell_side_angstrom": 10.293, "positions_angstrom": {"Mg": [[6.084, 0.026, 4.154], [1.842, 0.77, 10.238], [0.273, 9.101, 7.379], [7.53, 0.823, 7.584], [2.816, 5.191, 3.644], [2.761, 3.377, 6.574], [8.762, 6.256, 1.562], [9.219, 3.606, 6.768], [4.793, 2.728, 4.324], [4.085, 10.239, 6.405]], "O": [[7.127, 7.028, 5.395], [3.826, 3.731, 8.52], [3.311, 7.819, 2.441], [4.843, 3.29, 6.233], [1.615, 6.04, 2.043], [2.437, 3.395, 4.626], [6.318, 4.209, 8.365], [3.705, 6.331, 8.546], [0.988, 0.271, 8.503], [8.823, 4.484, 8.7], [8.687, 9.0, 7.043], [7.183, 6.684, 8.206], [9.076, 7.223, 3.697], [7.312, 5.53, 0.309], [2.03, 1.143, 3.253], [2.177, 9.794, 1.438], [6.643, 9.494, 8.497], [0.397, 8.052, 5.58], [8.853, 4.998, 5.449], [1.005, 8.733, 3.276], [8.419, 1.708, 5.993], [2.067, 4.752, 10.107], [4.529, 5.254, 0.48], [9.139, 9.937, 4.291], [1.573, 3.552, 2.306], [4.682, 4.518, 3.262], [3.727, 0.981, 9.975], [10.234, 2.232, 4.152], [8.411, 2.223, 1.329], [9.909, 4.703, 0.898], [6.103, 3.277, 1.243], [5.671, 1.598, 8.108], [0.476, 0.489, 6.062], [0.68, 2.33, 0.056], [2.443, 6.212, 5.217], [2.829, 1.383, 6.931], [4.868, 8.626, 0.283], [8.614, 1.844, 8.795], [6.029, 9.495, 5.954], [6.362, 0.7, 0.701], [9.976, 7.746, 1.027], [1.95, 7.848, 7.349], [4.204, 0.744, 4.494], [6.499, 1.695, 3.264], [2.174, 7.92, 9.894], [7.534, 5.369, 3.094], [0.782, 2.886, 7.212], [4.972, 9.5, 2.749], [5.846, 7.017, 2.129], [2.905, 8.898, 5.127], [4.033, 9.091, 8.15]], "Si": [[1.264, 1.324, 7.294], [8.115, 6.046, 4.514], [1.452, 2.589, 3.622], [4.801, 8.165, 1.811], [9.563, 1.057, 5.083], [2.009, 7.629, 5.703], [3.558, 5.023, 9.52], [5.232, 3.151, 7.793], [7.39, 5.27, 8.985], [3.088, 7.84, 8.557], [9.968, 8.508, 4.172], [6.842, 1.908, 1.698], [1.208, 4.688, 1.193]], "Ta": [[3.049, 9.848, 3.372], [5.208, 0.01, 9.622], [5.857, 5.06, 1.891], [1.45, 7.975, 1.372], [9.31, 2.945, 10.097], [7.066, 8.208, 7.0]]}}, "structure_relaxed_by_dft": {"cubic_cell_side_angstrom": 10.293, "positions_angstrom": {"Mg": [[6.036, 0.057, 4.177], [1.843, 0.766, 10.245], [0.236, 9.102, 7.376], [7.536, 0.814, 7.591], [2.842, 5.233, 3.618], [2.795, 3.319, 6.587], [8.773, 6.244, 1.531], [9.279, 3.649, 6.721], [4.761, 2.764, 4.324], [4.072, 10.196, 6.41]], "O": [[7.152, 7.073, 5.377], [3.835, 3.711, 8.532], [3.324, 7.809, 2.491], [4.858, 3.27, 6.25], [1.652, 6.016, 2.027], [2.523, 3.363, 4.615], [6.325, 4.229, 8.369], [3.653, 6.303, 8.536], [0.994, 0.251, 8.509], [8.841, 4.428, 8.679], [8.644, 9.079, 6.992], [7.288, 6.67, 8.139], [9.062, 7.257, 3.652], [7.336, 5.542, 0.27], [1.954, 1.109, 3.256], [2.227, 9.77, 1.443], [6.61, 9.47, 8.481], [0.356, 8.05, 5.559], [8.88, 5.039, 5.408], [1.01, 8.681, 3.247], [8.433, 1.719, 6.006], [2.067, 4.71, 10.122], [4.518, 5.273, 0.485], [9.184, 9.975, 4.258], [1.587, 3.557, 2.339], [4.699, 4.551, 3.242], [3.709, 0.976, 9.889], [10.264, 2.299, 4.236], [8.417, 2.187, 1.378], [9.905, 4.687, 0.931], [6.146, 3.318, 1.258], [5.704, 1.615, 8.159], [0.483, 0.468, 6.083], [0.667, 2.322, 0.061], [2.408, 6.222, 5.19], [2.843, 1.346, 6.934], [4.844, 8.679, 0.317], [8.625, 1.754, 8.874], [5.991, 9.52, 5.949], [6.32, 0.743, 0.724], [10.004, 7.722, 1.003], [1.898, 7.832, 7.341], [4.144, 0.759, 4.478], [6.456, 1.72, 3.278], [2.154, 7.882, 9.883], [7.52, 5.382, 3.081], [0.814, 2.863, 7.206], [4.946, 9.523, 2.781], [5.848, 7.056, 2.129], [2.866, 8.905, 5.148], [4.015, 9.045, 8.141]], "Si": [[1.284, 1.305, 7.304], [8.112, 6.078, 4.494], [1.473, 2.586, 3.651], [4.79, 8.194, 1.841], [9.591, 1.071, 5.104], [1.961, 7.626, 5.696], [3.551, 5.0, 9.526], [5.255, 3.153, 7.811], [7.443, 5.27, 8.95], [3.052, 7.818, 8.539], [9.964, 8.522, 4.143], [6.839, 1.935, 1.722], [1.192, 4.661, 1.199]], "Ta": [[3.022, 9.843, 3.394], [5.216, 0.026, 9.637], [5.872, 5.096, 1.874], [1.474, 7.936, 1.374], [9.276, 2.903, 10.115], [7.047, 8.235, 6.989]]}}, "run_times": ["a learned potential's quench at 7 K/ps in LAMMPS, 4 melts to a run, 4 runs (396 to 400 atoms): 4,002 to 4,063 s each on 4 vCPUs (AMD EPYC).", "a learned potential's quench of 6 small cells in LAMMPS (82 atoms): 233 s on 4 vCPUs (AMD EPYC).", "r²SCAN relaxation, 6 runs (80 to 82 atoms): 35 to 216 s each on 16 vCPUs (AMD EPYC, Intel Xeon).", "r²SCAN single point, 6 runs (80 to 82 atoms): 6 to 12 s each on 16 vCPUs (AMD EPYC, Intel Xeon).", "HSE06 single point, 6 runs (80 to 82 atoms): 13 to 21 s each on 16 vCPUs (AMD EPYC)."]}